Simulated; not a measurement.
{"series": "Selective deposition: Al(iBu)₃ [triisobutylaluminium] on a layer of each inhibitor on bare Mo(110)", "what_changes": "the inhibitor", "about": "These values are gathered from the members' own records, and the series may have further members that aren't given here. A pair of members is compared in the methods that have both. The methods disagree on it if two put it in opposite orders, each by more than any stated margin, and it's otherwise too close to tell if one is within that margin. Signs are counted likewise. A percentage is null where the mean size is within the margin. Agreement between methods doesn't show that they're right.", "quantities": [{"quantity": "the whole precursor's adsorption energy on the full layer, in eV", "methods_and_checks": ["Plane-wave PAW DFT on slabs in the DFT code. Learned potentials proposed the structures, r²SCAN+rVV10 converged them, and any other method is a single point on those. Energies have no zero-point terms. Each member has the fastest of its searched reactions, by transition-state theory at 250 °C and 10 Pa, so the sort can change along the series. A product can fall back until its by-product leaves, or until a further step uses it up, which is assumed to take a second. An H atom that splits off an arriving molecule on a metal is assumed not to return. The layer is one packing in a small periodic cell, on an ideal slab, and a missing molecule repeats in every cell. A real layer has a range of gaps, and boundaries and dirt, and can spread aside to make room. A co-reactant can also change it, as by hydrolysing a silane's remaining ligands. So these numbers don't say whether a real film grows. No barrier in a layer has been checked against a measurement. Forty cases on layers were searched again, from another seed and with twice the effort. In r²SCAN+rVV10, 76 bound states moved by 0.06 eV on average (5% of the binding), and three were lower by 0.2 to 0.9 eV. 126 reactions' tops moved by 0.15 eV (13% of their mean distance from the gas's level): 12 were lower by 0.2 to 1.3 eV, and 14 higher by 0.2 to 1.0. So the fastest rate at 250 °C moved over a hundredfold on 17 of 75 faces. Both searches share their potentials and their rules for sites, and can miss the same path. These are calculated steps on ideal slabs, and no forecast of whether or where a film grows, even where the methods agree. A rule that we built on such steps called 22 of 50 published cases of selective deposition rightly (44%), where always saying “no selectivity” gets 25."], "members": [{"member": "BuSH [butanethiol]", "r²SCAN+rVV10": -0.7, "rev-vdW-DF2": -0.62, "optB88-vdW": -0.95}, {"member": "SiMe₃(NMe₂) [(dimethylamino)trimethylsilane]", "r²SCAN+rVV10": -0.9, "rev-vdW-DF2": -0.82, "optB88-vdW": -1.18}, {"member": "aniline", "r²SCAN+rVV10": -1.15, "rev-vdW-DF2": -1.0, "optB88-vdW": -1.32}], "agreement": {"margin": 0.1, "all methods": {"on_each_member's_sign": {"agree": 3, "disagree": 0}, "on_each_pair's_order": {"agree": 3, "disagree": 0}}, "rev-vdW-DF2 against r²SCAN+rVV10": {"on_each_member's_sign": {"agree": 3, "disagree": 0}, "on_each_pair's_order": {"agree": 3, "disagree": 0}, "mean_difference": 0.103, "mean_absolute_difference_as_percent_of_the_mean_size": 11.3, "mean_absolute_difference_in_changes_between_members_as_percent_of_their_mean_size": 15.6}, "optB88-vdW against r²SCAN+rVV10": {"on_each_member's_sign": {"agree": 3, "disagree": 0}, "on_each_pair's_order": {"agree": 3, "disagree": 0}, "mean_difference": -0.233, "mean_absolute_difference_as_percent_of_the_mean_size": 25.5, "mean_absolute_difference_in_changes_between_members_as_percent_of_their_mean_size": 24.4}}}, {"quantity": "the energy of the fastest reaction's top on the full layer, from the reactants, in eV", "methods_and_checks": ["Plane-wave PAW DFT on slabs in the DFT code. Learned potentials proposed the structures, r²SCAN+rVV10 converged them, and any other method is a single point on those. Energies have no zero-point terms. Each member has the fastest of its searched reactions, by transition-state theory at 250 °C and 10 Pa, so the sort can change along the series. A product can fall back until its by-product leaves, or until a further step uses it up, which is assumed to take a second. An H atom that splits off an arriving molecule on a metal is assumed not to return. The layer is one packing in a small periodic cell, on an ideal slab, and a missing molecule repeats in every cell. A real layer has a range of gaps, and boundaries and dirt, and can spread aside to make room. A co-reactant can also change it, as by hydrolysing a silane's remaining ligands. So these numbers don't say whether a real film grows. No barrier in a layer has been checked against a measurement. Forty cases on layers were searched again, from another seed and with twice the effort. In r²SCAN+rVV10, 76 bound states moved by 0.06 eV on average (5% of the binding), and three were lower by 0.2 to 0.9 eV. 126 reactions' tops moved by 0.15 eV (13% of their mean distance from the gas's level): 12 were lower by 0.2 to 1.3 eV, and 14 higher by 0.2 to 1.0. So the fastest rate at 250 °C moved over a hundredfold on 17 of 75 faces. Both searches share their potentials and their rules for sites, and can miss the same path. These are calculated steps on ideal slabs, and no forecast of whether or where a film grows, even where the methods agree. A rule that we built on such steps called 22 of 50 published cases of selective deposition rightly (44%), where always saying “no selectivity” gets 25."], "members": [{"member": "BuSH [butanethiol]", "note": "Al(iBu)₃ → C₁₂H₂₆Al* + H*, by C–H scission. Its top is a constrained structure, and no saddle. Somewhere on its path inhibitors have moved across the face, with no barrier calculated for that.", "r²SCAN+rVV10": 2.83, "rev-vdW-DF2": 3.05, "optB88-vdW": 2.85}, {"member": "SiMe₃(NMe₂) [(dimethylamino)trimethylsilane]", "note": "Al(iBu)₃ → C₁₂H₂₆Al* + H*, by C–H scission.", "r²SCAN+rVV10": 0.54, "rev-vdW-DF2": 0.68, "optB88-vdW": 0.44}, {"member": "aniline", "note": "[C₆H₅N]H* + Al(iBu)₃ → [C₆H₅N]Al(iBu)₂* + isobutane, where the inhibitor's group is in square brackets.", "r²SCAN+rVV10": 0.0, "rev-vdW-DF2": 0.14, "optB88-vdW": -0.07}], "agreement": {"margin": 0.1, "all methods": {"on_each_member's_sign": {"agree": 2, "disagree": 0, "too_close_to_tell": 1}, "on_each_pair's_order": {"agree": 3, "disagree": 0}}, "rev-vdW-DF2 against r²SCAN+rVV10": {"on_each_member's_sign": {"agree": 2, "disagree": 0, "too_close_to_tell": 1}, "on_each_pair's_order": {"agree": 3, "disagree": 0}, "mean_difference": 0.167, "mean_absolute_difference_as_percent_of_the_mean_size": 14.8, "mean_absolute_difference_in_changes_between_members_as_percent_of_their_mean_size": 2.8}, "optB88-vdW against r²SCAN+rVV10": {"on_each_member's_sign": {"agree": 2, "disagree": 0, "too_close_to_tell": 1}, "on_each_pair's_order": {"agree": 3, "disagree": 0}, "mean_difference": -0.05, "mean_absolute_difference_as_percent_of_the_mean_size": 5.6, "mean_absolute_difference_in_changes_between_members_as_percent_of_their_mean_size": 4.2}}}, {"quantity": "the whole precursor's adsorption energy on the layer with one molecule missing, in eV", "methods_and_checks": ["Plane-wave PAW DFT on slabs in the DFT code. Learned potentials proposed the structures, r²SCAN+rVV10 converged them, and any other method is a single point on those. Energies have no zero-point terms. Each member has the fastest of its searched reactions, by transition-state theory at 250 °C and 10 Pa, so the sort can change along the series. A product can fall back until its by-product leaves, or until a further step uses it up, which is assumed to take a second. An H atom that splits off an arriving molecule on a metal is assumed not to return. The layer is one packing in a small periodic cell, on an ideal slab, and a missing molecule repeats in every cell. A real layer has a range of gaps, and boundaries and dirt, and can spread aside to make room. A co-reactant can also change it, as by hydrolysing a silane's remaining ligands. So these numbers don't say whether a real film grows. No barrier in a layer has been checked against a measurement. Forty cases on layers were searched again, from another seed and with twice the effort. In r²SCAN+rVV10, 76 bound states moved by 0.06 eV on average (5% of the binding), and three were lower by 0.2 to 0.9 eV. 126 reactions' tops moved by 0.15 eV (13% of their mean distance from the gas's level): 12 were lower by 0.2 to 1.3 eV, and 14 higher by 0.2 to 1.0. So the fastest rate at 250 °C moved over a hundredfold on 17 of 75 faces. Both searches share their potentials and their rules for sites, and can miss the same path. These are calculated steps on ideal slabs, and no forecast of whether or where a film grows, even where the methods agree. A rule that we built on such steps called 22 of 50 published cases of selective deposition rightly (44%), where always saying “no selectivity” gets 25."], "members": [{"member": "BuSH [butanethiol]", "r²SCAN+rVV10": -0.65, "rev-vdW-DF2": -0.64, "optB88-vdW": -0.99}, {"member": "SiMe₃(NMe₂) [(dimethylamino)trimethylsilane]", "r²SCAN+rVV10": -2.25, "rev-vdW-DF2": -1.9, "optB88-vdW": -2.12}, {"member": "aniline", "r²SCAN+rVV10": -1.89, "rev-vdW-DF2": -1.59, "optB88-vdW": -1.86}], "agreement": {"margin": 0.1, "all methods": {"on_each_member's_sign": {"agree": 3, "disagree": 0}, "on_each_pair's_order": {"agree": 3, "disagree": 0}}, "rev-vdW-DF2 against r²SCAN+rVV10": {"on_each_member's_sign": {"agree": 3, "disagree": 0}, "on_each_pair's_order": {"agree": 3, "disagree": 0}, "mean_difference": 0.22, "mean_absolute_difference_as_percent_of_the_mean_size": 13.8, "mean_absolute_difference_in_changes_between_members_as_percent_of_their_mean_size": 21.3}, "optB88-vdW against r²SCAN+rVV10": {"on_each_member's_sign": {"agree": 3, "disagree": 0}, "on_each_pair's_order": {"agree": 3, "disagree": 0}, "mean_difference": -0.06, "mean_absolute_difference_as_percent_of_the_mean_size": 10.4, "mean_absolute_difference_in_changes_between_members_as_percent_of_their_mean_size": 29.4}}}, {"quantity": "the energy of the fastest reaction's top on the layer with one molecule missing, from the reactants, in eV", "methods_and_checks": ["Plane-wave PAW DFT on slabs in the DFT code. Learned potentials proposed the structures, r²SCAN+rVV10 converged them, and any other method is a single point on those. Energies have no zero-point terms. Each member has the fastest of its searched reactions, by transition-state theory at 250 °C and 10 Pa, so the sort can change along the series. A product can fall back until its by-product leaves, or until a further step uses it up, which is assumed to take a second. An H atom that splits off an arriving molecule on a metal is assumed not to return. The layer is one packing in a small periodic cell, on an ideal slab, and a missing molecule repeats in every cell. A real layer has a range of gaps, and boundaries and dirt, and can spread aside to make room. A co-reactant can also change it, as by hydrolysing a silane's remaining ligands. So these numbers don't say whether a real film grows. No barrier in a layer has been checked against a measurement. Forty cases on layers were searched again, from another seed and with twice the effort. In r²SCAN+rVV10, 76 bound states moved by 0.06 eV on average (5% of the binding), and three were lower by 0.2 to 0.9 eV. 126 reactions' tops moved by 0.15 eV (13% of their mean distance from the gas's level): 12 were lower by 0.2 to 1.3 eV, and 14 higher by 0.2 to 1.0. So the fastest rate at 250 °C moved over a hundredfold on 17 of 75 faces. Both searches share their potentials and their rules for sites, and can miss the same path. These are calculated steps on ideal slabs, and no forecast of whether or where a film grows, even where the methods agree. A rule that we built on such steps called 22 of 50 published cases of selective deposition rightly (44%), where always saying “no selectivity” gets 25."], "members": [{"member": "BuSH [butanethiol]", "note": "Al(iBu)₃ → C₁₂H₂₆Al* + H*, by C–H scission.", "r²SCAN+rVV10": 0.73, "rev-vdW-DF2": 0.91, "optB88-vdW": 0.62}, {"member": "SiMe₃(NMe₂) [(dimethylamino)trimethylsilane]", "note": "Al(iBu)₃ → Al(iBu)₂* + iBu*.", "r²SCAN+rVV10": -2.12, "rev-vdW-DF2": -1.8, "optB88-vdW": -1.98}, {"member": "aniline", "note": "Al(iBu)₃ → Al(iBu)₂* + iBu*.", "r²SCAN+rVV10": -1.47, "rev-vdW-DF2": -1.14, "optB88-vdW": -1.3}], "agreement": {"margin": 0.1, "all methods": {"on_each_member's_sign": {"agree": 3, "disagree": 0}, "on_each_pair's_order": {"agree": 3, "disagree": 0}}, "rev-vdW-DF2 against r²SCAN+rVV10": {"on_each_member's_sign": {"agree": 3, "disagree": 0}, "on_each_pair's_order": {"agree": 3, "disagree": 0}, "mean_difference": 0.277, "mean_absolute_difference_as_percent_of_the_mean_size": 19.2, "mean_absolute_difference_in_changes_between_members_as_percent_of_their_mean_size": 5.3}, "optB88-vdW against r²SCAN+rVV10": {"on_each_member's_sign": {"agree": 3, "disagree": 0}, "on_each_pair's_order": {"agree": 3, "disagree": 0}, "mean_difference": 0.0667, "mean_absolute_difference_as_percent_of_the_mean_size": 9.7, "mean_absolute_difference_in_changes_between_members_as_percent_of_their_mean_size": 9.8}}}]}